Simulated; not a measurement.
{"series": "Adsorption of W(CO)6 on metals with adsorbed O", "what_changes": "the metal, with its usual cover of O", "about": "These values are gathered from the members' own records, and the series may have further members that aren't given here. A pair of members is compared in the methods that have both. The methods disagree on it if two put it in opposite orders, each by more than any stated margin, and it's otherwise too close to tell if one is within that margin. Signs are counted likewise. A percentage is null where the mean size is within the margin. Agreement between methods doesn't show that they're right.", "quantities": [{"quantity": "adsorption energy, in eV", "methods_and_checks": ["Plane-wave PAW DFT, with one adsorbate in a periodic slab's cell. A learned potential proposed the poses, r²SCAN+rVV10 relaxed the best, and the other functionals took its lowest structure, which they relaxed again on metals and left as it was elsewhere, so another form may be lower in them. Each value is for the lowest structure found in which the adsorbate stays whole, counted from the clean slab and the free adsorbate, and is negative for binding. A member that reacted in every start, or in effect in its lowest structure, is missing. Reactions weren't searched for and no barrier was calculated, so a member with no remark on a lower product may be only metastable too. Members can also differ in their cell, as each one's coverage shows, and unlike surfaces in their slab's thickness and in how fully they're ended."], "members": [{"member": "Mo(110), with half a layer of O in threefold hollows (2×1)", "note": "0.9 per nm²; C bonded to the surface's Mo at 2.04 Å; the search also met a lower product of a reaction, at -1.42 eV in r²SCAN+rVV10; its class is unchecked against measurements", "r²SCAN+rVV10": -0.92, "rev-vdW-DF2": -0.53, "vdW-DF2": 0.28}, {"member": "Ru(0001), with a quarter layer of O in hcp hollows (2×2)", "note": "1.0 per nm²; W bonded to the surface's Ru at 2.82 Å; the search also met a lower product of a reaction, at -3.44 eV in r²SCAN+rVV10; its class is unchecked against measurements", "r²SCAN+rVV10": -3.01, "rev-vdW-DF2": -2.49, "vdW-DF2": -0.03}, {"member": "W(110), with half a layer of O in threefold hollows (2×1)", "note": "0.9 per nm²; C bonded to the surface's W at 2.10 Å, with 2 W–O bonds of the slab opened; its class is unchecked against measurements", "r²SCAN+rVV10": -1.43, "rev-vdW-DF2": -1.02, "vdW-DF2": 1.23}, {"member": "Ir(111), with a quarter layer of O in fcc hollows (2×2)", "note": "1.0 per nm²; C bonded to the surface's Ir at 1.93 Å, with 2 Ir–O bonds of the slab opened; the search also met a lower product of a reaction, at -4.51 eV in r²SCAN+rVV10; its class is unchecked against measurements", "r²SCAN+rVV10": -1.08, "rev-vdW-DF2": -0.65}], "agreement": {"margin": 0.05, "all methods": {"on_each_member's_sign": {"agree": 1, "disagree": 2, "too_close_to_tell": 1}, "on_each_pair's_order": {"agree": 5, "disagree": 1}}, "rev-vdW-DF2 against r²SCAN+rVV10": {"on_each_member's_sign": {"agree": 4, "disagree": 0}, "on_each_pair's_order": {"agree": 6, "disagree": 0}, "mean_difference": 0.437, "mean_absolute_difference_as_percent_of_the_mean_size": 27.2, "mean_absolute_difference_in_changes_between_members_as_percent_of_their_mean_size": 6.2}, "vdW-DF2 against r²SCAN+rVV10": {"on_each_member's_sign": {"agree": 0, "disagree": 2, "too_close_to_tell": 1}, "on_each_pair's_order": {"agree": 2, "disagree": 1}, "mean_difference": 2.28, "mean_absolute_difference_as_percent_of_the_mean_size": 127.6, "mean_absolute_difference_in_changes_between_members_as_percent_of_their_mean_size": 85.2}}}]}